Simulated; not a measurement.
{"material": "P6₃/mmc CuS(0001) on Cmcm Ta₃N₅(001)", "family": "metals on semiconductors and insulators", "design": {"substrate": "Ta3N5", "film": "CuS", "fit": 1}, "method": "One abrupt interface between two stoichiometric slabs in vacuum, at 0 K, with the film strained to the substrate. Indices are on the axes of each space group's standard setting. Each crystal was relaxed beforehand in r²SCAN+rVV10 in VASP. The learned potential PET-MAD ranked its faces and endings, and with D3 chose the arrangement, and but for magnetic metals and some other magnets set the film's thinning and inner displacements and each slab's far face, which DFT holds as they are. r²SCAN+rVV10 in our DFT code (PAW, 480 eV, dipole correction) relaxed up to 6 Å on each side of the interface, and the same atoms of each slab alone, for up to three pairs of endings. The values are those of the pair with the highest work of separation less the cost of its two cuts, which is the potential's less what the bare slabs gain in DFT. Band edges are those of the unstrained bulk crystals in HSE06, plus any spin–orbit shift from r²SCAN in VASP, lined up by the atoms' potentials in each slab's middle, and followed to the interface along any field there.", "check_against_measurements": {"summary": "The barriers were compared with published measurements on 249 pairs, whatever face was measured and with a pair's two barriers related by its measured gap, and were 0.45 eV off for electrons and 0.53 for holes (root mean square), with the largest misses on wide gaps. Their differences between two substrates under one metal beat predicting none, though for electrons only narrowly without the gaps of over 5 eV, but those between two metals on one substrate didn't: they were 0.44 eV off against 0.38, though 70% of those measured at 0.2 eV or more had the right sign. The works were compared with those of 62 pairs, mostly from liquid drops on ceramics or glass and then raised by 28% (the median by which the solid metals' calculated surface energies exceed their liquids' measured surface tensions), and were 0.76 J/m² too high on average, most of all on nitrides, SiC and diamond, and their differences were worse than predicting none (1.04 against 0.54 J/m²). The dipole is unchecked. Where two metals' barriers were calculated to differ by 0.65 eV or more, the measured difference was typically a third of that, so a ranking of metals is the calculation's, and may not hold in real contacts. The 25 electron barriers that were calculated at 0.6 eV or less, with 1.5 eV or more for holes, were 0.5 eV too low on average. About a fifth of the library was added after this comparison: most of its magnets, ordered alloys and semimetals, every crystal of over 24 atoms, and those with Pr, Nd or a noble gas. Eleven electron barriers with those metals, seven of them Cr's, were then 0.77 eV off, or 0.43 without Cr on BN, which was 2.2 eV too low. Three more were stopped unfinished.", "properties": {"electron barrier": {"bar": "missed, with an error in a change of substrate of 0.63 eV, against a bar of 0.40 and 1.31 for predicting no change", "least_change_taken_as_resolved": "0.65 eV"}, "hole barrier": {"bar": "missed, with an error in a change of substrate of 0.80 eV, against a bar of 0.40 and 1.71 for predicting no change", "least_change_taken_as_resolved": "0.8 eV"}}, "failed": {"a barrier's change between two metals on one substrate": "an error of 0.44 eV, against a bar of 0.40 and 0.38 for predicting no change", "work of separation": "an error in a change of 1.04 J/m², against a bar of 0.45 and 0.54 for predicting no change"}}, "known_limit": "Against measurements of liquid metals on crystals with a gap, this method's works of separation did worse than predicting no change. They are those of ideal, clean faces, and can be many times the measured ones, above all on diamond, SiC and nitrides. Our DFT code often warns that a k-mesh, which is shifted off Γ, lacks the crystal's symmetry. For 107 bulk crystals with that warning, the HSE06 gaps were within 0.1 eV of VASP's. Its effect on the slabs is untested.", "warnings": ["Nothing tests how far the two crystals would react in time, or whether this interface could be grown. Other faces, endings or oxygen contents can give very different values."], "caution": "Some of these results are doubtful; see the notes after them.", "substrate": {"formula": "Ta3N5", "space_group": "Cmcm", "lattice_lengths_A": [3.874, 10.24, 10.272], "face": "(001)", "cells_in_the_ending": 1, "outer_planes_before_relaxing": "TaN, N at 0.6 Å, TaN at 2.0 Å", "on_the_relaxed_bare_face": "each element's outermost atom lies at a depth of 0.0 Å for N and 0.2 Å for Ta", "hse06_gap_eV": 2.24, "r2scan_rvv10_gap_without_spin_orbit_coupling_eV": 1.58, "spin_orbit_coupling_included": true, "bare_ionisation_energy_eV": 5.39, "bare_electron_affinity_eV": 3.15}, "film": {"formula": "CuS", "space_group": "P6_3/mmc", "lattice_lengths_A": [3.755, 3.755, 16.253], "face": "(0001)", "cells_in_the_ending": 1, "outer_planes_before_relaxing": "CuS, Cu at 2.3 Å", "on_the_relaxed_bare_face": "each element's outermost atom lies at a depth of 0.0 Å for S and 0.0 Å for Cu", "note": "The lattice lengths are the unstrained crystal's, and the bare levels the strained film's.", "bare_work_function_eV": 5.79}, "fit": "6 cells of CuS(0001) on 4 of Ta₃N₅(001), with [11-20] along [100], in 79.3 Å² and 232 atoms; the film is strained by +5.0% and +3.2% in the plane and −1.8% along its normal", "values": {"electron_barrier_eV": 0.84, "hole_barrier_eV": 1.39, "work_of_separation_J_per_m2": 1.36, "shortest_distance_across_A": 1.96, "interface_dipole_eV": 1.8}, "standard_errors": {}, "definitions": {"electron_barrier_eV": "The substrate's conduction edge less the Fermi level.", "hole_barrier_eV": "The Fermi level less the substrate's valence edge.", "work_of_separation_J_per_m2": "The energy to part the interface into two relaxed slabs, with the film still strained.", "shortest_distance_across_A": "The shortest distance between an atom of the substrate and one of the film.", "interface_dipole_eV": "How far joining raises the film's levels against the substrate's, from where a common vacuum level puts them."}, "search": ["the learned potential PET-MAD, with D3's dispersion, relaxed 32 placings of 2 pairs of endings, and has a work of separation of 1.49 J/m² for this one", "Ta₃N₅ ends, before relaxing and in one cell of its face, in TaN, N at 0.6 Å, TaN at 2.0 Å", "CuS ends, before relaxing and in one cell of its face, in CuS, Cu at 2.3 Å"], "other_endings": ["in the same DFT with CuS ending in Cu, S at 0.7 Å, S at 2.8 Å, which ranks 0.09 J/m² behind: electron barrier 0.52 eV, hole barrier 1.72 eV, dipole +0.32 eV and work of separation 1.26 J/m², with a bare work function of 3.99 eV for CuS and Cu–N nearest across (its joined cell's furthest atom, of Cu, moved 1.82 Å; less sure, for a rearranged joined cell and a slab that may have changed form)"], "bonding": "shortest distance across 1.96 Å (Cu–N, the film's atom first); contacts within 1.17 times their covalent radii and 0.7 Å of both atoms' shortest: Cu–N 10.1 per nm² at 1.96–2.11 Å, S–Ta 5.0 per nm² at 2.52–2.54 Å", "structure": {"cell_A": [[3.874, 0.0, 0.0], [0.0, 20.481, 0.0], [0.0, 0.0, 53.76]], "symbols": "Ta N N Ta N N N Ta Ta N N Ta N N N Ta Ta N N Ta N N N Ta Ta N N Ta N N N Ta Ta N N Ta N N N Ta Ta N N Ta N N N Ta Ta N N Ta N N N Ta Ta N N Ta N N N Ta Ta N N Ta N N N Ta Ta N N Ta N N N Ta Ta N N Ta N N N Ta Ta N N Ta N N N Ta Ta N N Ta N N N Ta Ta N N Ta N N N Ta Ta N N Ta N N N Ta Ta N N Ta N N N Ta Ta N N Ta N N N Ta Ta N N Ta N N N Ta Ta N N Ta N N N Ta Ta N N Ta N N N Ta Cu S S Cu Cu S Cu S S Cu Cu S Cu S S Cu Cu S Cu S S Cu Cu S Cu S S Cu Cu S Cu S S Cu Cu S Cu S S Cu Cu S Cu S S Cu Cu S Cu S S Cu Cu S Cu S S Cu Cu S Cu S S Cu Cu S Cu S S Cu Cu S", "substrate_atoms": 160, "positions_from_the_learned_potential_A": [[3.87, 11.7, 7.28], [1.93, 12.26, 7.01], [1.94, 15.06, 7.74], [1.94, 13.48, 8.84], [3.87, 12.75, 8.95], [1.94, 14.9, 10.35], [1.94, 12.23, 10.75], [0.0, 11.62, 10.95], [1.94, 13.99, 12.16], [0.0, 13.4, 12.3], [0.0, 10.72, 12.77], [0.0, 12.26, 14.11], [1.94, 12.93, 14.11], [0.0, 10.72, 15.45], [0.0, 13.4, 15.92], [1.94, 13.99, 16.06], [3.87, 11.61, 17.3], [1.94, 12.2, 17.44], [1.94, 14.88, 17.9], [1.94, 13.34, 19.25], [0.0, 12.67, 19.25], [1.94, 14.88, 20.59], [1.94, 12.2, 21.06], [3.87, 11.61, 21.2], [1.94, 13.99, 22.43], [0.0, 13.4, 22.57], [0.0, 10.72, 23.04], [0.0, 12.26, 24.38], [1.94, 12.93, 24.38], [0.0, 10.72, 25.73], [0.0, 13.4, 26.19], [1.94, 13.99, 26.33], [3.86, 11.59, 27.56], [1.91, 12.2, 27.7], [1.93, 14.89, 28.15], [1.87, 13.34, 29.52], [3.81, 12.65, 29.53], [1.85, 14.88, 30.75], [1.84, 12.21, 31.3], [3.78, 11.65, 31.34], [1.93, 16.82, 7.28], [3.87, 17.38, 7.01], [3.87, 20.18, 7.74], [3.87, 18.6, 8.84], [1.94, 17.87, 8.95], [0.0, 20.02, 10.35], [3.87, 17.35, 10.75], [1.94, 16.74, 10.95], [0.0, 19.11, 12.16], [1.94, 18.52, 12.3], [1.94, 15.84, 12.77], [1.94, 17.38, 14.11], [0.0, 18.05, 14.11], [1.94, 15.84, 15.45], [1.94, 18.52, 15.92], [0.0, 19.11, 16.06], [1.94, 16.73, 17.3], [0.0, 17.32, 17.44], [3.87, 20.0, 17.9], [3.87, 18.46, 19.25], [1.94, 17.79, 19.25], [3.87, 20.0, 20.59], [0.0, 17.32, 21.06], [1.94, 16.73, 21.2], [0.0, 19.11, 22.43], [1.94, 18.52, 22.57], [1.94, 15.84, 23.04], [1.94, 17.38, 24.38], [0.0, 18.05, 24.38], [1.94, 15.84, 25.73], [1.94, 18.52, 26.19], [0.0, 19.11, 26.33], [1.93, 16.74, 27.57], [3.87, 17.35, 27.74], [3.84, 20.01, 28.18], [0.01, 18.51, 29.65], [1.92, 17.81, 29.56], [0.17, 20.07, 30.9], [3.81, 17.22, 31.29], [1.87, 16.63, 31.31], [3.87, 1.46, 7.28], [1.93, 2.02, 7.01], [1.94, 4.82, 7.74], [1.94, 3.24, 8.84], [3.87, 2.51, 8.95], [1.94, 4.66, 10.35], [1.94, 1.99, 10.75], [0.0, 1.38, 10.95], [1.94, 3.75, 12.16], [0.0, 3.16, 12.3], [0.0, 0.48, 12.77], [0.0, 2.02, 14.11], [1.94, 2.69, 14.11], [0.0, 0.48, 15.45], [0.0, 3.16, 15.92], [1.94, 3.75, 16.06], [3.87, 1.37, 17.3], [1.94, 1.96, 17.44], [1.94, 4.64, 17.9], [1.94, 3.1, 19.25], [0.0, 2.43, 19.25], [1.94, 4.64, 20.59], [1.94, 1.96, 21.06], [3.87, 1.37, 21.2], [1.94, 3.75, 22.43], [0.0, 3.16, 22.57], [0.0, 0.48, 23.04], [0.0, 2.02, 24.38], [1.94, 2.69, 24.38], [0.0, 0.48, 25.73], [0.0, 3.16, 26.19], [1.94, 3.75, 26.33], [0.02, 1.35, 27.56], [1.96, 1.96, 27.7], [1.96, 4.65, 28.15], [2.01, 3.1, 29.52], [0.07, 2.41, 29.53], [2.0, 4.64, 30.75], [2.04, 1.97, 31.3], [0.1, 1.41, 31.34], [1.93, 6.58, 7.28], [3.87, 7.14, 7.01], [3.87, 9.94, 7.74], [3.87, 8.36, 8.84], [1.94, 7.63, 8.95], [0.0, 9.78, 10.35], [3.87, 7.11, 10.75], [1.94, 6.5, 10.95], [0.0, 8.87, 12.16], [1.94, 8.28, 12.3], [1.94, 5.6, 12.77], [1.94, 7.14, 14.11], [0.0, 7.81, 14.11], [1.94, 5.6, 15.45], [1.94, 8.28, 15.92], [0.0, 8.87, 16.06], [1.94, 6.49, 17.3], [0.0, 7.08, 17.44], [3.87, 9.76, 17.9], [3.87, 8.22, 19.25], [1.94, 7.55, 19.25], [3.87, 9.76, 20.59], [0.0, 7.08, 21.06], [1.94, 6.49, 21.2], [0.0, 8.87, 22.43], [1.94, 8.28, 22.57], [1.94, 5.6, 23.04], [1.94, 7.14, 24.38], [0.0, 7.81, 24.38], [1.94, 5.6, 25.73], [1.94, 8.28, 26.19], [0.0, 8.87, 26.33], [1.95, 6.5, 27.57], [0.01, 7.11, 27.74], [0.04, 9.77, 28.18], [0.0, 8.27, 29.65], [1.96, 7.57, 29.56], [3.71, 9.83, 30.9], [0.06, 6.98, 31.3], [2.0, 6.39, 31.31], [2.89, 5.73, 46.75], [2.89, 7.98, 46.63], [2.89, 7.98, 44.45], [0.95, 6.82, 43.82], [2.91, 5.68, 41.52], [0.98, 6.83, 41.52], [0.98, 6.82, 39.22], [2.91, 7.97, 38.58], [3.01, 8.0, 36.48], [2.89, 5.76, 35.88], [0.2, 6.87, 33.37], [2.15, 5.64, 33.72], [0.95, 2.31, 46.75], [0.95, 4.57, 46.63], [0.96, 4.57, 44.45], [2.89, 3.41, 43.82], [0.98, 2.26, 41.52], [2.91, 3.42, 41.52], [2.91, 3.41, 39.22], [0.98, 4.56, 38.58], [0.91, 4.56, 36.47], [0.78, 2.3, 35.75], [2.11, 3.59, 32.55], [0.19, 2.56, 33.55], [2.89, 19.38, 46.75], [2.89, 1.16, 46.63], [2.89, 1.15, 44.45], [0.95, 20.48, 43.82], [2.91, 19.33, 41.52], [0.98, 0.01, 41.52], [0.98, 20.48, 39.22], [2.91, 1.15, 38.58], [2.76, 1.17, 36.46], [2.78, 19.42, 35.87], [0.85, 19.47, 32.63], [2.75, 19.21, 33.68], [0.95, 15.97, 46.75], [0.95, 18.22, 46.63], [0.96, 18.22, 44.45], [2.89, 17.06, 43.82], [0.98, 15.92, 41.52], [2.91, 17.07, 41.52], [2.91, 17.07, 39.22], [0.98, 18.21, 38.58], [0.89, 18.24, 36.48], [1.02, 16.0, 35.89], [3.68, 17.11, 33.37], [1.73, 15.88, 33.71], [2.89, 12.55, 46.75], [2.89, 14.81, 46.63], [2.89, 14.81, 44.45], [0.95, 13.65, 43.82], [2.91, 12.5, 41.52], [0.98, 13.66, 41.52], [0.98, 13.65, 39.22], [2.91, 14.8, 38.58], [2.99, 14.8, 36.48], [3.11, 12.54, 35.76], [1.77, 13.83, 32.54], [3.68, 12.8, 33.54], [0.95, 9.14, 46.75], [0.95, 11.4, 46.63], [0.96, 11.39, 44.45], [2.89, 10.24, 43.82], [0.98, 9.09, 41.52], [2.91, 10.25, 41.52], [2.91, 10.24, 39.22], [0.98, 11.39, 38.58], [1.14, 11.41, 36.46], [1.11, 9.18, 35.87], [3.03, 9.23, 32.62], [1.13, 8.96, 33.68]], "relaxed_positions_A": [[3.87, 11.7, 7.28], [1.93, 12.26, 7.01], [1.94, 15.06, 7.74], [1.94, 13.48, 8.84], [3.87, 12.75, 8.95], [1.94, 14.9, 10.35], [1.94, 12.23, 10.75], [0.0, 11.62, 10.95], [1.94, 13.99, 12.16], [0.0, 13.4, 12.3], [0.0, 10.72, 12.77], [0.0, 12.26, 14.11], [1.94, 12.93, 14.11], [0.0, 10.72, 15.45], [0.0, 13.4, 15.92], [1.94, 13.99, 16.06], [3.87, 11.61, 17.3], [1.94, 12.2, 17.44], [1.94, 14.88, 17.9], [1.94, 13.34, 19.25], [0.0, 12.67, 19.25], [1.94, 14.88, 20.59], [1.94, 12.2, 21.06], [3.87, 11.61, 21.2], [1.94, 13.99, 22.43], [0.0, 13.4, 22.57], [0.0, 10.72, 23.04], [0.0, 12.26, 24.38], [1.94, 12.93, 24.38], [0.0, 10.72, 25.73], [0.0, 13.4, 26.19], [1.94, 13.99, 26.33], [3.85, 11.6, 27.55], [1.91, 12.2, 27.7], [1.92, 14.89, 28.16], [1.87, 13.36, 29.5], [3.8, 12.66, 29.51], [1.85, 14.89, 30.79], [1.83, 12.24, 31.31], [3.77, 11.66, 31.33], [1.93, 16.82, 7.28], [3.87, 17.38, 7.01], [3.87, 20.18, 7.74], [3.87, 18.6, 8.84], [1.94, 17.87, 8.95], [0.0, 20.02, 10.35], [3.87, 17.35, 10.75], [1.94, 16.74, 10.95], [0.0, 19.11, 12.16], [1.94, 18.52, 12.3], [1.94, 15.84, 12.77], [1.94, 17.38, 14.11], [0.0, 18.05, 14.11], [1.94, 15.84, 15.45], [1.94, 18.52, 15.92], [0.0, 19.11, 16.06], [1.94, 16.73, 17.3], [0.0, 17.32, 17.44], [3.87, 20.0, 17.9], [3.87, 18.46, 19.25], [1.94, 17.79, 19.25], [3.87, 20.0, 20.59], [0.0, 17.32, 21.06], [1.94, 16.73, 21.2], [0.0, 19.11, 22.43], [1.94, 18.52, 22.57], [1.94, 15.84, 23.04], [1.94, 17.38, 24.38], [0.0, 18.05, 24.38], [1.94, 15.84, 25.73], [1.94, 18.52, 26.19], [0.0, 19.11, 26.33], [1.93, 16.75, 27.56], [3.87, 17.34, 27.73], [3.85, 20.0, 28.18], [0.01, 18.52, 29.62], [1.92, 17.81, 29.54], [0.19, 20.08, 30.9], [3.83, 17.27, 31.3], [1.88, 16.65, 31.31], [3.87, 1.46, 7.28], [1.93, 2.02, 7.01], [1.94, 4.82, 7.74], [1.94, 3.24, 8.84], [3.87, 2.51, 8.95], [1.94, 4.66, 10.35], [1.94, 1.99, 10.75], [0.0, 1.38, 10.95], [1.94, 3.75, 12.16], [0.0, 3.16, 12.3], [0.0, 0.48, 12.77], [0.0, 2.02, 14.11], [1.94, 2.69, 14.11], [0.0, 0.48, 15.45], [0.0, 3.16, 15.92], [1.94, 3.75, 16.06], [3.87, 1.37, 17.3], [1.94, 1.96, 17.44], [1.94, 4.64, 17.9], [1.94, 3.1, 19.25], [0.0, 2.43, 19.25], [1.94, 4.64, 20.59], [1.94, 1.96, 21.06], [3.87, 1.37, 21.2], [1.94, 3.75, 22.43], [0.0, 3.16, 22.57], [0.0, 0.48, 23.04], [0.0, 2.02, 24.38], [1.94, 2.69, 24.38], [0.0, 0.48, 25.73], [0.0, 3.16, 26.19], [1.94, 3.75, 26.33], [0.02, 1.36, 27.55], [1.97, 1.96, 27.7], [1.95, 4.65, 28.16], [2.0, 3.12, 29.5], [0.07, 2.42, 29.51], [2.03, 4.65, 30.79], [2.04, 2.0, 31.31], [0.1, 1.42, 31.33], [1.93, 6.58, 7.28], [3.87, 7.14, 7.01], [3.87, 9.94, 7.74], [3.87, 8.36, 8.84], [1.94, 7.63, 8.95], [0.0, 9.78, 10.35], [3.87, 7.11, 10.75], [1.94, 6.5, 10.95], [0.0, 8.87, 12.16], [1.94, 8.28, 12.3], [1.94, 5.6, 12.77], [1.94, 7.14, 14.11], [0.0, 7.81, 14.11], [1.94, 5.6, 15.45], [1.94, 8.28, 15.92], [0.0, 8.87, 16.06], [1.94, 6.49, 17.3], [0.0, 7.08, 17.44], [3.87, 9.76, 17.9], [3.87, 8.22, 19.25], [1.94, 7.55, 19.25], [3.87, 9.76, 20.59], [0.0, 7.08, 21.06], [1.94, 6.49, 21.2], [0.0, 8.87, 22.43], [1.94, 8.28, 22.57], [1.94, 5.6, 23.04], [1.94, 7.14, 24.38], [0.0, 7.81, 24.38], [1.94, 5.6, 25.73], [1.94, 8.28, 26.19], [0.0, 8.87, 26.33], [1.94, 6.51, 27.56], [0.01, 7.1, 27.73], [0.02, 9.76, 28.18], [-0.01, 8.28, 29.62], [1.95, 7.57, 29.54], [3.69, 9.84, 30.9], [0.05, 7.03, 31.3], [2.0, 6.41, 31.31], [2.89, 5.76, 46.76], [2.88, 8.02, 46.64], [2.89, 8.01, 44.46], [0.95, 6.86, 43.83], [2.91, 5.71, 41.54], [0.97, 6.87, 41.54], [0.97, 6.86, 39.23], [2.91, 8.01, 38.59], [2.99, 8.02, 36.5], [2.94, 5.8, 35.87], [0.18, 6.87, 33.41], [2.11, 5.63, 33.73], [0.95, 2.35, 46.76], [0.95, 4.6, 46.64], [0.95, 4.6, 44.46], [2.89, 3.44, 43.83], [0.97, 2.3, 41.54], [2.91, 3.45, 41.54], [2.91, 3.44, 39.23], [0.97, 4.59, 38.59], [0.94, 4.6, 36.5], [0.79, 2.33, 35.79], [2.15, 3.61, 32.57], [0.2, 2.59, 33.56], [2.89, 19.41, 46.76], [2.88, 1.19, 46.64], [2.89, 1.18, 44.46], [0.95, 20.51, 43.83], [2.91, 19.36, 41.54], [0.97, 0.04, 41.54], [0.97, 20.51, 39.23], [2.91, 1.18, 38.59], [2.76, 1.2, 36.47], [2.77, 19.44, 35.9], [0.82, 19.45, 32.64], [2.7, 19.18, 33.69], [0.95, 16.0, 46.76], [0.95, 18.26, 46.64], [0.95, 18.25, 44.46], [2.89, 17.1, 43.83], [0.97, 15.95, 41.54], [2.91, 17.11, 41.54], [2.91, 17.1, 39.23], [0.97, 18.25, 38.59], [0.89, 18.26, 36.5], [0.94, 16.04, 35.87], [3.7, 17.11, 33.41], [1.77, 15.87, 33.73], [2.89, 12.59, 46.76], [2.88, 14.84, 46.64], [2.89, 14.84, 44.46], [0.95, 13.68, 43.83], [2.91, 12.54, 41.54], [0.97, 13.69, 41.54], [0.97, 13.68, 39.23], [2.91, 14.83, 38.59], [2.95, 14.84, 36.5], [3.09, 12.57, 35.79], [1.73, 13.85, 32.57], [3.68, 12.83, 33.56], [0.95, 9.17, 46.76], [0.95, 11.43, 46.64], [0.95, 11.43, 44.46], [2.89, 10.27, 43.83], [0.97, 9.12, 41.54], [2.91, 10.28, 41.54], [2.91, 10.27, 39.23], [0.97, 11.42, 38.59], [1.12, 11.44, 36.47], [1.11, 9.2, 35.9], [3.06, 9.21, 32.64], [1.18, 8.94, 33.69]], "largest_force_eV_per_A": 0.015}, "notes_on_the_results": {"warnings": ["The joined cell has rearranged, moving an atom of Cu in CuS by 1.4 Å, and another search could end elsewhere."]}, "run_times": ["structure search with the learned potential PET-MAD and D3 (232 atoms): 477 s on 16 vCPUs (AMD EPYC).", "r²SCAN+rVV10 potentials and edges of a bulk crystal in our DFT code (16 atoms): 6 s on 16 vCPUs (AMD EPYC).", "HSE06 band edges of a bulk crystal in our DFT code (16 atoms): 13 s on 16 vCPUs (AMD EPYC).", "r²SCAN+rVV10 relaxation of a slab in our DFT code, 5 runs (72 to 232 atoms): 67 to 3,814 s each on 16 vCPUs (AMD EPYC, Intel Xeon).", "r²SCAN+rVV10 single point of a slab in our DFT code, 2 runs (232 atoms): 391 to 484 s each on 60 vCPUs (AMD EPYC).", "r²SCAN+rVV10 single point of a slab in our DFT code, 3 runs (72 to 160 atoms): 73 to 221 s each on 16 vCPUs (AMD EPYC)."]}